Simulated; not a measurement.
{"material": "P2₁2₁2₁ BaSiO₃(001) on Pmc2₁ InGaN₂(110) [wurtzite (10-10)]", "family": "junctions of semiconductors and insulators", "design": {"substrate": "InGaN2", "film": "BaSiO3", "fit": 1}, "method": "One abrupt interface between two stoichiometric slabs in vacuum, at 0 K, with the film strained to the substrate. Indices are on the axes of each space group's standard setting. Each crystal was relaxed beforehand in r²SCAN+rVV10 in VASP. The learned potential PET-MAD ranked its faces and endings, and with D3 chose the arrangement, and but for magnetic metals and some other magnets set the film's thinning and inner displacements and each slab's far face, which DFT holds as they are. r²SCAN+rVV10 in our DFT code (PAW, 480 eV, dipole correction) relaxed up to 6 Å on each side of the interface, and the same atoms of each slab alone, for up to three pairs of endings. The values are those of the pair with the highest work of separation less the cost of its two cuts, which is the potential's less what the bare slabs gain in DFT. Band edges are those of the unstrained bulk crystals in HSE06, plus any spin–orbit shift from r²SCAN in VASP, lined up by the atoms' potentials in each slab's middle, and followed to the interface along any field there.", "check_against_measurements": {"summary": "The valence offsets were compared with published measurements on 103 pairs, whatever face was measured, and the conduction offsets on 40, many of them derived from measured gaps. They were 0.91 and 0.93 eV off (root mean square). Half of the valence offsets were within 0.38 eV, but 19 missed by over 1 eV, and the worst by 3.9 eV. Sorted afterwards, those with a face that is said to be made neutral by a partly filled plane, or with a warning of a field, did no better than predicting no change, and those with a gap of over 6 eV were about 1.2 eV off. The work and the dipole are unchecked. About a fifth of the library was added after this comparison: most of its magnets, ordered alloys and semimetals, every crystal of over 24 atoms, and those with Pr, Nd or a noble gas.", "properties": {"valence offset": {"bar": "missed, with a mean error in a change of 0.92 eV, against a bar of 0.35 and 1.76 for predicting no change", "least_change_taken_as_resolved": "0.95 eV"}, "conduction offset": {"bar": "missed, with a mean error in a change of 0.70 eV, against a bar of 0.35 and 1.42 for predicting no change", "least_change_taken_as_resolved": "0.95 eV"}}}, "warnings": ["InGaN₂ is a small ordered cell, which stands for a crystal whose mixed atoms are usually disordered. Its gap and band edges may differ from a random one's by a few tenths of an eV.", "Nothing tests how far the two crystals would react in time, or whether this interface could be grown. Other faces, endings or oxygen contents can give very different values."], "substrate": {"formula": "InGaN2", "space_group": "Pmc2_1", "lattice_lengths_A": [3.341, 5.848, 5.45], "face": "(110)", "cells_in_the_ending": 1, "outer_planes_before_relaxing": "InGaN₂, InGaN₂ at 1.0 Å, InGaN₂ at 3.0 Å", "on_the_relaxed_bare_face": "each element's outermost atom lies at a depth of 0.0 Å for N, 0.1 Å for In and 0.4 Å for Ga", "hse06_gap_eV": 1.59, "r2scan_rvv10_gap_without_spin_orbit_coupling_eV": 0.82, "spin_orbit_coupling_included": true, "bare_ionisation_energy_eV": 5.95, "bare_electron_affinity_eV": 4.36}, "film": {"formula": "BaSiO3", "space_group": "P2_12_12_1", "lattice_lengths_A": [4.569, 5.577, 12.419], "face": "(001)", "cells_in_the_ending": 1, "outer_planes_before_relaxing": "O, Ba at 0.3 Å, SiO at 1.0 Å, O at 1.5 Å", "on_the_relaxed_bare_face": "each element's outermost atom lies at a depth of 0.0 Å for O, 0.3 Å for Ba and 1.1 Å for Si", "note": "The lattice lengths are the unstrained crystal's, and the bare levels the strained film's.", "hse06_gap_eV": 6.46, "r2scan_rvv10_gap_without_spin_orbit_coupling_eV": 5.34, "spin_orbit_coupling_included": true, "bare_ionisation_energy_eV": 6.22, "bare_electron_affinity_eV": -0.24}, "fit": "3 cells of BaSiO₃(001) on 2 of InGaN₂(110), with [010] along [001], in 73.4 Å² and 218 atoms; the film is strained by −1.7% and −2.3% in the plane and +1.9% along its normal", "values": {"valence_offset_eV": -2.17, "conduction_offset_eV": 2.69, "work_of_separation_J_per_m2": 1.47, "shortest_distance_across_A": 1.98, "interface_dipole_eV": -1.91, "alignment": "straddling (type I), with the lower conduction edge in InGaN₂ and the higher valence edge in InGaN₂"}, "standard_errors": {}, "definitions": {"valence_offset_eV": "The film's valence edge less the substrate's.", "conduction_offset_eV": "The film's conduction edge less the substrate's.", "work_of_separation_J_per_m2": "The energy to part the interface into two relaxed slabs, with the film still strained.", "shortest_distance_across_A": "The shortest distance between an atom of the substrate and one of the film.", "interface_dipole_eV": "How far joining raises the film's levels against the substrate's, from where a common vacuum level puts them."}, "search": ["the learned potential PET-MAD, with D3's dispersion, relaxed 32 placings, and has a work of separation of 1.44 J/m² for this one", "InGaN₂ ends, before relaxing and in one cell of its face, in InGaN₂, InGaN₂ at 1.0 Å, InGaN₂ at 3.0 Å", "BaSiO₃ ends, before relaxing and in one cell of its face, in O, Ba at 0.3 Å, SiO at 1.0 Å, O at 1.5 Å", "InGaN₂'s indices are on its ordered cell's axes, and its (110) is the (10-10) face of its parent wurtzite", "BaSiO₃ is chiral, and the search may have laid it in either hand"], "other_endings": [], "bonding": "shortest distance across 1.98 Å (O–Ga, the film's atom first); contacts within 1.17 times their covalent radii and 0.7 Å of both atoms' shortest: O–Ga 1.4 per nm² at 1.98 Å, O–In 2.7 per nm² at 2.18–2.19 Å, Ba–N 5.4 per nm² at 2.67–3.05 Å, Ba–Ga 1.4 per nm² at 3.27 Å, Ba–In 1.4 per nm² at 3.45 Å", "structure": {"cell_A": [[5.45, 0.0, 0.0], [0.0, 13.471, 0.0], [0.0, 0.0, 53.76]], "symbols": "N In Ga N N Ga In N N In Ga N N Ga In N N In Ga N N Ga In N N In Ga N N Ga In N N In Ga N N Ga In N N In Ga N N Ga In N N In Ga N N Ga In N N In Ga N N Ga In N N In Ga N N Ga In N N In Ga N N Ga In N N In Ga N N Ga In N N In Ga N N Ga In N N In Ga N N Ga In N N In Ga N N Ga In N N In Ga N N Ga In N N In Ga N N Ga In N O Ba O Si O O Si O Ba O O Ba O Si O O Si O Ba O O Ba O Si O O Si O Ba O O Ba O Si O O Si O Ba O O Ba O Si O O Si O Ba O O Ba O Si O O Si O Ba O O Ba O Si O O Si O Ba O O Ba O Si O O Si O Ba O O Ba O Si O O Si O Ba O", "substrate_atoms": 128, "positions_from_the_learned_potential_A": [[4.9, 2.8, 6.85], [2.86, 2.74, 6.94], [2.87, 6.05, 7.17], [4.65, 5.94, 6.83], [1.91, 4.49, 7.65], [5.41, 4.43, 7.68], [5.43, 0.95, 7.68], [2.13, 0.94, 7.83], [4.9, 4.47, 9.66], [2.73, 4.39, 9.72], [2.75, 0.98, 9.77], [4.67, 0.87, 9.74], [1.94, 6.16, 10.58], [5.44, 6.08, 10.64], [5.43, 2.64, 10.65], [2.16, 2.58, 10.71], [4.9, 6.12, 12.54], [2.73, 6.06, 12.57], [2.73, 2.63, 12.61], [4.68, 2.55, 12.66], [1.95, 1.09, 13.49], [0.01, 1.0, 13.54], [0.0, 4.31, 13.58], [2.17, 4.25, 13.61], [4.9, 1.04, 15.44], [2.73, 0.98, 15.47], [2.73, 4.29, 15.51], [4.68, 4.2, 15.56], [1.95, 2.75, 16.39], [0.01, 2.66, 16.44], [0.0, 5.96, 16.48], [2.17, 5.91, 16.51], [4.9, 2.7, 18.34], [2.73, 2.64, 18.37], [2.73, 5.95, 18.41], [4.68, 5.86, 18.46], [1.95, 4.4, 19.29], [0.01, 4.32, 19.34], [0.0, 0.88, 19.38], [2.17, 0.83, 19.41], [4.9, 4.36, 21.24], [2.73, 4.3, 21.27], [2.73, 0.87, 21.31], [4.68, 0.78, 21.36], [1.95, 6.06, 22.19], [0.01, 5.97, 22.24], [0.0, 2.54, 22.28], [2.17, 2.49, 22.31], [4.89, 6.05, 24.14], [2.71, 5.98, 24.19], [2.73, 2.53, 24.2], [4.67, 2.45, 24.25], [1.95, 0.99, 25.06], [0.01, 0.87, 25.04], [0.0, 4.25, 25.1], [2.17, 4.14, 25.17], [4.87, 0.93, 26.92], [2.71, 0.86, 27.07], [2.71, 4.22, 27.1], [4.66, 4.1, 27.12], [1.94, 2.65, 27.98], [0.16, 2.54, 27.54], [0.1, 5.78, 28.1], [2.2, 5.82, 28.02], [4.9, 9.53, 6.85], [2.86, 9.47, 6.94], [2.87, 12.79, 7.17], [4.65, 12.67, 6.83], [1.91, 11.23, 7.65], [5.41, 11.16, 7.68], [5.43, 7.68, 7.68], [2.13, 7.67, 7.83], [4.9, 11.2, 9.66], [2.73, 11.12, 9.72], [2.75, 7.71, 9.77], [4.67, 7.61, 9.74], [1.94, 12.89, 10.58], [5.44, 12.81, 10.64], [5.43, 9.37, 10.65], [2.16, 9.32, 10.71], [4.9, 12.86, 12.54], [2.73, 12.8, 12.57], [2.73, 9.37, 12.61], [4.68, 9.28, 12.66], [1.95, 7.82, 13.49], [0.01, 7.74, 13.54], [0.0, 11.04, 13.58], [2.17, 10.98, 13.61], [4.9, 7.78, 15.44], [2.73, 7.72, 15.47], [2.73, 11.02, 15.51], [4.68, 10.94, 15.56], [1.95, 9.48, 16.39], [0.01, 9.4, 16.44], [0.0, 12.7, 16.48], [2.17, 12.64, 16.51], [4.9, 9.43, 18.34], [2.73, 9.38, 18.37], [2.73, 12.68, 18.41], [4.68, 12.6, 18.46], [1.95, 11.14, 19.29], [0.01, 11.05, 19.34], [0.0, 7.62, 19.38], [2.17, 7.56, 19.41], [4.9, 11.09, 21.24], [2.73, 11.04, 21.27], [2.73, 7.6, 21.31], [4.68, 7.52, 21.36], [1.95, 12.8, 22.19], [0.01, 12.71, 22.24], [0.0, 9.28, 22.28], [2.17, 9.22, 22.31], [4.89, 12.71, 24.13], [2.72, 12.68, 24.18], [2.73, 9.26, 24.2], [4.68, 9.18, 24.3], [1.95, 7.74, 25.1], [0.01, 7.64, 25.19], [5.45, 10.93, 25.25], [2.17, 10.86, 25.19], [4.9, 7.65, 27.13], [2.71, 7.69, 27.11], [2.69, 10.89, 27.1], [4.67, 10.86, 27.31], [1.99, 9.42, 28.11], [0.1, 9.28, 28.05], [0.08, 12.7, 28.06], [2.17, 12.52, 28.0], [0.8, 2.48, 46.93], [2.34, 4.66, 46.63], [3.62, 2.49, 46.03], [5.17, 2.18, 45.81], [5.22, 5.04, 45.43], [0.17, 2.79, 44.31], [0.29, 4.41, 43.97], [1.86, 4.72, 43.82], [3.08, 2.41, 43.09], [4.78, 4.74, 42.74], [2.03, 2.57, 40.67], [0.36, 4.83, 40.34], [4.57, 2.51, 39.69], [3.03, 2.84, 39.46], [2.94, 4.46, 39.08], [2.53, 2.22, 37.99], [2.44, 5.09, 37.62], [0.89, 4.8, 37.39], [5.11, 2.61, 36.74], [3.44, 4.78, 36.41], [0.61, 2.46, 34.24], [2.29, 4.68, 34.05], [3.5, 2.51, 33.3], [5.04, 2.2, 33.04], [5.14, 5.06, 32.75], [0.05, 2.86, 31.56], [0.31, 4.49, 31.31], [1.88, 4.71, 31.3], [2.95, 2.4, 30.45], [4.9, 4.98, 30.04], [0.8, 11.46, 46.93], [2.34, 0.17, 46.63], [3.62, 11.47, 46.03], [5.17, 11.16, 45.81], [5.22, 0.55, 45.43], [0.17, 11.77, 44.31], [0.29, 13.39, 43.97], [1.86, 0.23, 43.82], [3.08, 11.4, 43.09], [4.78, 0.24, 42.74], [2.03, 11.55, 40.67], [0.36, 0.34, 40.34], [4.57, 11.49, 39.69], [3.03, 11.82, 39.46], [2.94, 13.44, 39.08], [2.53, 11.2, 37.99], [2.44, 0.6, 37.62], [0.89, 0.31, 37.39], [5.11, 11.59, 36.74], [3.44, 0.29, 36.41], [0.6, 11.41, 34.28], [2.29, 0.19, 34.01], [3.5, 11.5, 33.34], [5.03, 11.14, 33.08], [5.07, 0.59, 32.6], [0.12, 11.76, 31.63], [0.29, 13.36, 31.26], [1.85, 0.21, 31.22], [2.96, 11.27, 30.33], [4.87, 0.12, 29.92], [0.8, 6.97, 46.93], [2.34, 9.15, 46.63], [3.62, 6.98, 46.03], [5.17, 6.67, 45.81], [5.22, 9.53, 45.43], [0.17, 7.28, 44.31], [0.29, 8.9, 43.97], [1.86, 9.21, 43.82], [3.08, 6.9, 43.09], [4.78, 9.23, 42.74], [2.03, 7.06, 40.67], [0.36, 9.32, 40.34], [4.57, 7.0, 39.69], [3.03, 7.33, 39.46], [2.94, 8.95, 39.08], [2.53, 6.71, 37.99], [2.44, 9.58, 37.62], [0.89, 9.29, 37.39], [5.11, 7.1, 36.74], [3.44, 9.27, 36.41], [0.61, 7.0, 34.31], [2.29, 9.18, 34.05], [3.51, 6.98, 33.34], [5.05, 6.68, 33.12], [5.01, 9.53, 32.64], [0.1, 7.29, 31.64], [0.28, 8.9, 31.3], [1.84, 9.2, 31.35], [2.94, 6.92, 30.46], [4.92, 9.17, 29.92]], "relaxed_positions_A": [[4.9, 2.8, 6.85], [2.86, 2.74, 6.94], [2.87, 6.05, 7.17], [4.65, 5.94, 6.83], [1.91, 4.49, 7.65], [5.41, 4.43, 7.68], [5.43, 0.95, 7.68], [2.13, 0.94, 7.83], [4.9, 4.47, 9.66], [2.73, 4.39, 9.72], [2.75, 0.98, 9.77], [4.67, 0.87, 9.74], [1.94, 6.16, 10.58], [5.44, 6.08, 10.64], [5.43, 2.64, 10.65], [2.16, 2.58, 10.71], [4.9, 6.12, 12.54], [2.73, 6.06, 12.57], [2.73, 2.63, 12.61], [4.68, 2.55, 12.66], [1.95, 1.09, 13.49], [0.01, 1.0, 13.54], [0.0, 4.31, 13.58], [2.17, 4.25, 13.61], [4.9, 1.04, 15.44], [2.73, 0.98, 15.47], [2.73, 4.29, 15.51], [4.68, 4.2, 15.56], [1.95, 2.75, 16.39], [0.01, 2.66, 16.44], [0.0, 5.96, 16.48], [2.17, 5.91, 16.51], [4.9, 2.7, 18.34], [2.73, 2.64, 18.37], [2.73, 5.95, 18.41], [4.68, 5.86, 18.46], [1.95, 4.4, 19.29], [0.01, 4.32, 19.34], [0.0, 0.88, 19.38], [2.17, 0.83, 19.41], [4.9, 4.36, 21.24], [2.73, 4.3, 21.27], [2.73, 0.87, 21.31], [4.68, 0.78, 21.36], [1.95, 6.06, 22.19], [0.01, 5.97, 22.24], [0.0, 2.54, 22.28], [2.17, 2.49, 22.31], [4.88, 6.05, 24.14], [2.71, 5.98, 24.19], [2.73, 2.53, 24.2], [4.67, 2.45, 24.25], [1.95, 0.99, 25.07], [0.01, 0.87, 25.04], [0.0, 4.24, 25.1], [2.17, 4.14, 25.17], [4.87, 0.91, 26.92], [2.72, 0.86, 27.08], [2.71, 4.21, 27.11], [4.66, 4.09, 27.13], [1.94, 2.65, 27.98], [0.16, 2.53, 27.55], [0.1, 5.78, 28.09], [2.21, 5.82, 28.02], [4.9, 9.53, 6.85], [2.86, 9.47, 6.94], [2.87, 12.79, 7.17], [4.65, 12.67, 6.83], [1.91, 11.23, 7.65], [5.41, 11.16, 7.68], [5.43, 7.68, 7.68], [2.13, 7.67, 7.83], [4.9, 11.2, 9.66], [2.73, 11.12, 9.72], [2.75, 7.71, 9.77], [4.67, 7.61, 9.74], [1.94, 12.89, 10.58], [5.44, 12.81, 10.64], [5.43, 9.37, 10.65], [2.16, 9.32, 10.71], [4.9, 12.86, 12.54], [2.73, 12.8, 12.57], [2.73, 9.37, 12.61], [4.68, 9.28, 12.66], [1.95, 7.82, 13.49], [0.01, 7.74, 13.54], [0.0, 11.04, 13.58], [2.17, 10.98, 13.61], [4.9, 7.78, 15.44], [2.73, 7.72, 15.47], [2.73, 11.02, 15.51], [4.68, 10.94, 15.56], [1.95, 9.48, 16.39], [0.01, 9.4, 16.44], [0.0, 12.7, 16.48], [2.17, 12.64, 16.51], [4.9, 9.43, 18.34], [2.73, 9.38, 18.37], [2.73, 12.68, 18.41], [4.68, 12.6, 18.46], [1.95, 11.14, 19.29], [0.01, 11.05, 19.34], [0.0, 7.62, 19.38], [2.17, 7.56, 19.41], [4.9, 11.09, 21.24], [2.73, 11.04, 21.27], [2.73, 7.6, 21.31], [4.68, 7.52, 21.36], [1.95, 12.8, 22.19], [0.01, 12.71, 22.24], [0.0, 9.28, 22.28], [2.17, 9.22, 22.31], [4.89, 12.71, 24.13], [2.72, 12.68, 24.18], [2.73, 9.26, 24.2], [4.68, 9.18, 24.3], [1.95, 7.74, 25.1], [0.01, 7.64, 25.19], [5.44, 10.93, 25.26], [2.17, 10.86, 25.18], [4.9, 7.64, 27.13], [2.72, 7.69, 27.11], [2.69, 10.88, 27.1], [4.66, 10.86, 27.31], [1.99, 9.41, 28.11], [0.1, 9.27, 28.05], [0.08, 12.69, 28.06], [2.17, 12.5, 28.0], [0.82, 2.49, 46.92], [2.36, 4.68, 46.62], [3.63, 2.5, 46.02], [5.19, 2.2, 45.8], [5.24, 5.05, 45.42], [0.18, 2.81, 44.3], [0.31, 4.43, 43.96], [1.87, 4.73, 43.81], [3.1, 2.43, 43.08], [4.8, 4.75, 42.73], [2.04, 2.59, 40.66], [0.38, 4.84, 40.33], [4.58, 2.52, 39.68], [3.04, 2.86, 39.45], [2.96, 4.48, 39.07], [2.55, 2.23, 37.98], [2.46, 5.11, 37.61], [0.91, 4.82, 37.37], [5.12, 2.62, 36.73], [3.45, 4.79, 36.4], [0.62, 2.46, 34.24], [2.3, 4.68, 34.04], [3.5, 2.51, 33.32], [5.04, 2.2, 33.04], [5.15, 5.06, 32.75], [0.05, 2.86, 31.56], [0.31, 4.49, 31.31], [1.89, 4.7, 31.3], [2.96, 2.4, 30.44], [4.91, 4.99, 30.04], [0.82, 11.47, 46.92], [2.36, 0.19, 46.62], [3.63, 11.48, 46.02], [5.19, 11.18, 45.8], [5.24, 0.56, 45.42], [0.18, 11.79, 44.3], [0.31, 13.41, 43.96], [1.87, 0.24, 43.81], [3.1, 11.41, 43.08], [4.8, 0.26, 42.73], [2.04, 11.57, 40.66], [0.38, 0.35, 40.33], [4.58, 11.5, 39.68], [3.04, 11.84, 39.45], [2.96, 13.46, 39.07], [2.55, 11.21, 37.98], [2.46, 0.61, 37.61], [0.91, 0.33, 37.37], [5.12, 11.6, 36.73], [3.45, 0.3, 36.4], [0.61, 11.41, 34.27], [2.29, 0.19, 34.0], [3.5, 11.51, 33.35], [5.03, 11.15, 33.08], [5.09, 0.59, 32.61], [0.11, 11.76, 31.62], [0.3, 13.37, 31.26], [1.86, 0.21, 31.22], [2.96, 11.28, 30.33], [4.88, 0.14, 29.92], [0.82, 6.98, 46.92], [2.36, 9.17, 46.62], [3.63, 6.99, 46.02], [5.19, 6.69, 45.8], [5.24, 9.54, 45.42], [0.18, 7.3, 44.3], [0.31, 8.92, 43.96], [1.87, 9.22, 43.81], [3.1, 6.92, 43.08], [4.8, 9.24, 42.73], [2.04, 7.08, 40.66], [0.38, 9.33, 40.33], [4.58, 7.01, 39.68], [3.04, 7.35, 39.45], [2.96, 8.97, 39.07], [2.55, 6.72, 37.98], [2.46, 9.6, 37.61], [0.91, 9.31, 37.37], [5.12, 7.11, 36.73], [3.45, 9.28, 36.4], [0.63, 7.0, 34.31], [2.3, 9.19, 34.04], [3.51, 6.98, 33.36], [5.06, 6.68, 33.12], [5.02, 9.54, 32.64], [0.1, 7.29, 31.64], [0.29, 8.9, 31.3], [1.85, 9.19, 31.35], [2.95, 6.92, 30.46], [4.93, 9.17, 29.92]], "largest_force_eV_per_A": 0.047}, "run_times": ["structure search with the learned potential PET-MAD and D3 (218 atoms): 374 s on 16 vCPUs (Intel Xeon).", "r²SCAN+rVV10 potentials and edges of a bulk crystal in our DFT code, 2 runs (8 to 20 atoms): 4 to 14 s each on 16 vCPUs (AMD EPYC).", "HSE06 band edges of a bulk crystal in our DFT code, 2 runs (8 to 20 atoms): 12 to 22 s each on 16 vCPUs (AMD EPYC).", "r²SCAN+rVV10 relaxation of a slab in our DFT code, 3 runs (90 to 218 atoms): 68 to 703 s each on 16 vCPUs (AMD EPYC).", "r²SCAN+rVV10 single point of a slab in our DFT code, 3 runs (90 to 218 atoms): 48 to 228 s each on 16 vCPUs (AMD EPYC, Intel Xeon)."]}